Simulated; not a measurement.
{"formula": "RaSnF4", "space_group": "P4/nmm", "property": "effective masses", "method": {"name": "r²SCAN+rVV10 without spin–orbit coupling or phonons, as the bare bands' conductivity masses, averaged over each edge's carriers at 300 K", "program": "The DFT code and BoltzTraP2 26.3.1", "known_error": "In our tests against HSE06 with spin–orbit coupling, r²SCAN's mean masses were 8% off for the electrons of 12 semiconductors and 13% off for the holes of nine, which were mostly too light."}, "notes": ["A carrier's mass is the harmonic mean over directions.", "The distance to the next band is the least at one k-point, among the states within 0.1 eV of the edge.", "Values are capped at 50 mₑ. A heavier mass is only rough, and the interpolation's noise can make it far too light.", "Coordinates of k are in the reciprocal axes of the conventional cell.", "The remaining notes are on the crystal's structure and ground state.", "Nearly all the compounds of Ra from which the hull is built are copies of like elements' compounds, so a missing competing phase is likelier than usual.", "The gap of a halide in r²SCAN+rVV10 is typically 25 to 35% too narrow, by our tests."], "caution": "Some of these results are doubtful; see the notes after them.", "structure": {"origin_choice": 2, "cell": {"a": 4.352, "c": 11.095}, "sites": [["Ra", "2c", 0.25, 0.25, 0.1425], ["Sn", "2c", 0.25, 0.25, 0.6157], ["F", "2a", 0.75, 0.25, 0], ["F", "2c", 0.25, 0.25, 0.803], ["F", "4f", 0.75, 0.25, 0.3264]], "relaxed_in": "r²SCAN+rVV10", "starting_structure": "a guess, made by putting other elements into another crystal's structure, with its cell estimated from like compounds, by learned potentials and a fit to DFT's volumes"}, "values": {"electron_mass_mₑ": 0.66, "electron_masses_by_direction_mₑ": {"in the ab plane": 0.44, "along c": 21}, "electron_density_of_states_mass_mₑ": 1.9, "effective_density_of_conduction_states_at_300_K_per_cm3": 6.6e+19, "conduction_bottom_at": "M", "distance_to_the_next_conduction_band_eV": 0.0, "hole_mass_mₑ": 2.4, "hole_masses_by_direction_mₑ": {"in the ab plane": 1.6, "along c": "over 50"}, "hole_density_of_states_mass_mₑ": 9.1, "effective_density_of_valence_states_at_300_K_per_cm3": 6.9e+20, "valence_top_at": "near k = (0.29, 0.29, 0.33)", "distance_to_the_next_valence_band_eV": 0.0}, "ground_state": {"method": "r²SCAN+rVV10", "program": "dft", "energy_above_hull_meV_per_atom": 0, "magnetic_order": "none"}, "notes_on_the_results": {"notes": ["Two bands meet at the conduction bottom, to within 5 meV.", "Holes, whose edge lies at a point near k = (0.29, 0.29, 0.33): 1.58 mₑ in the ab plane and over 720 along c, with a harmonic mean of 2.37. Their density-of-states mass, with all bands and valleys, is 9.13 mₑ. At the edge's own wavevector, the next band lies 0.70 eV lower. Among the states within 0.1 eV of the edge, that vertical distance falls to zero.", "HSE06 puts the valence top near k = (0.33, 0.33, 0), so the holes' masses may differ from these."]}, "run_times": {"this_property": ["r²SCAN+rVV10 single point with band energies, 2 runs (12 atoms, 50 k-points): 13 s (bands at 2 k-points) and 22 s (bands at 40 k-points) on 4 vCPUs (Intel Xeon).", "r²SCAN+rVV10 single point with band energies, 5 runs (12 atoms, 50 k-points): from 17 s (bands at 202 k-points) to 38 s (bands at 245 k-points) on 16 vCPUs (Intel Xeon), summing to 2.4 min.", "BoltzTraP2, band interpolation and Boltzmann transport (12 atoms, 4 bands, 689 irreducible k-points): 18 s on 4 vCPUs (AMD EPYC).", "Together these used 42 vCPU-minutes."]}}